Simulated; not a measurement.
{"property": "how strain changes a point defect's energies", "host": "anatase TiO2", "formula": "TiO2", "defect": "a vacancy of O paired with an interstitial H", "symbol": "v_O–H_i", "method": "Plane-wave PAW DFT, in a supercell of 162 sites with one k-point away from Γ, Gaussian smearing of 0.01 eV and no symmetry, at 0 K and without vibrations, dispersion or spin–orbit coupling. Each charge starts from its own lowest site, structure and spin, which a search of many sites, rebonded shapes and random moves had found in r²SCAN and HSE06, without strain and with an older build. HSE06 relaxed the atoms to 0.005 eV/Å without strain, and to 0.01 at each strain of the series. DD-r²SCAN, r²SCAN and HSEsol each moved the atoms again, without strain. Each method has its own lattice and elastic constants, and its cutoff's middle is 510 eV in HSE06, 570 eV in DD-r²SCAN, 570 eV in r²SCAN and 570 eV in HSEsol. DD-r²SCAN is a dielectric-dependent global hybrid on r²SCAN, whose 16.6% of exact exchange is the inverse of r²SCAN's optical permittivity. Each relaxed cell was searched for lower electronic states. A strained one starts from the unstrained structure and magnetic order, so another form may come lower under strain. Dipoles come from the stress less the perfect supercell's, averaged over the defect's own symmetry. Charged formation energies have Kumagai and Oba's correction, with r²SCAN's static permittivity and its slope in the strain. Their dipoles take the band edge's own slope, in place of the program's estimated offset.", "known_error": "Against measurements, and as a share of their mean size, HSE06 missed the volumes of 12 dopants in Si, Ge, GaAs and diamond by 20% on average, the pressure shifts of 16 levels in Si, Ge, GaAs and InP by 19%, and the traceless dipoles of 6 defects in Si and diamond by 26%, with every clear sign right. Most of those levels' shifts are largely the band's own. No other host was checked, and so no oxide or nitride.", "definitions": "Strain and stress are positive in tension. The conventional cell's a lies along x and its b in the plane of x and y, and tensors are listed as xx, yy, zz, yz, xz and xy. The elastic dipole is minus the formation energy's slope in the strain, with the atoms' chemical potentials fixed. The relaxation volume is that energy's slope in the pressure, where 1 Å³ is 6.24 meV/GPa. It's the crystal's change of volume at a fixed number of sites. An atom's listed neighbours are only its nearest, and may leave out bonds that are over about a tenth longer. So these volumes and the series leave out the new site that a vacancy's atom may take elsewhere, which its formation volume and enthalpy would include. A charged defect's values depend on where its electrons go, and have the Fermi level tied to the valence band's top unless they name the conduction band. Where a strain splits either edge, dipoles and slopes take its mean, while the series takes the highest valence state and the lowest conduction one. Under biaxial strain the crystal is a film on the named plane with a free face, and under uniaxial stress a bar along the named direction with free sides, both by linear elasticity. Slopes are for the printed orientation under each equivalent plane or direction. The series takes at each sign the one that lowers the energy most, as if the defect could turn. The values hold only for the printed form and its copies under the host's symmetry. Any form on an unlike site or along an unlike bond wasn't strained, though it can lie close in energy and have slopes of the other sign.", "notes": ["This host's static permittivity grows quickly under tension, and its inverse is extrapolated linearly, so charged states' values there are less sure.", "At the charge +3: In the search this pair lay above its separated parts at every Fermi level, so it isn't bound, and would last only while they can't move.", "By the search it can also take the charge +1, at which it wasn't strained.", "DD-r²SCAN has no value for the charge +3, since an atom moved 0.44 Å from HSE06's structure.", "r²SCAN has no value for the charge +3, since an atom moved 0.44 Å from HSE06's structure.", "HSEsol has no value for the charge +3, since an atom moved 0.46 Å from HSE06's structure.", "At a volume change of -1.5% in HSE06, the charge +3 may have changed its form, as an atom moved 0.45 Å.", "At a biaxial strain of -2% in HSE06, the charge +3 may have changed its form, as an atom moved 0.42 Å.", "At a biaxial strain of -1% in HSE06, the charge +3 may have changed its form, as an atom moved 0.42 Å.", "At a uniaxial strain of -1% in HSE06, the charge +3 may have changed its form, as an atom moved 0.61 Å."], "host_crystal": {"space_group": "I4_1/amd", "a_b_c_Å": {"HSE06": [3.759, 3.759, 9.586], "DD-r²SCAN": [3.758, 3.758, 9.541], "r²SCAN": [3.777, 3.777, 9.581], "HSEsol": [3.739, 3.739, 9.5]}, "volume_per_atom_Å3": {"HSE06": 11.29, "DD-r²SCAN": 11.23, "r²SCAN": 11.39, "HSEsol": 11.07}, "bulk_modulus_GPa": {"HSE06": 201, "DD-r²SCAN": 204, "r²SCAN": 189, "HSEsol": 207}, "elastic_constants_in_HSE06_GPa": {"C11": 371, "C12": 164, "C13": 159, "C33": 227, "C44": 53, "C66": 67}, "band_gap_eV": {"HSE06": 3.71, "DD-r²SCAN": 4.0, "r²SCAN": 2.52, "HSEsol": 3.68}, "gap_under_pressure_meV_per_GPa": {"HSE06": -1.3, "DD-r²SCAN": -1.5, "r²SCAN": -3.4, "HSEsol": -3.7}, "dipole_to_add_per_unit_charge_for_the_conduction_band_in_HSE06_eV": [3.4, 3.4, -2.6, 0.0, 0.0, 0.0]}, "states": [{"charge": 3, "net_spin_μB": 0, "structure_in_HSE06": {"point_group_within_0.1_Å": "1", "in_words": "One H lies between the sites, with 1 O at 0.97 Å. A site of O, which in the perfect crystal has 3 neighbours at a mean 1.94 Å, is empty, with 3 Ti at 2.15 to 2.24 Å from its middle. The host's other largest moves are O by 0.80 Å and Ti by 0.31 Å.", "nearest_atoms_Å": ["H 0.94 -0.62 1.08", "O 0.95 0.33 1.28", "O -0.99 -0.66 -0.04", "Ti -1.07 0.78 1.05", "Ti -0.95 -1.52 -1.63", "Ti -0.94 2.79 -1.61"]}, "Bader_charges_and_volumes_in_HSE06": "H +0.63 e and 1.8 Å³; the perfect host's O -1.23 e and 13.6 Å³; the perfect host's Ti +2.45 e and 6.8 Å³", "elastic_dipole_eV": {"HSE06": [9.6, 20.6, 14.8, -0.3, 0.0, 0.0]}, "relaxation_volume_Å3": {"HSE06": 11.9}, "relaxation_volume_with_the_Fermi_level_at_the_conduction_band_Å3": {"HSE06": 11.2}, "slopes_of_the_formation_energy": {"meV_per_%_of_biaxial_strain": {"(0 0 1)": {"HSE06": -96}}, "meV_per_%_of_strain_under_uniaxial_stress": {"[1 0 0]": {"HSE06": 28}, "[0 1 0]": {"HSE06": -104}}}}], "agreement_of_the_methods": "No second method gave the same states, so these values aren't confirmed.", "series_in_HSE06": {"hydrostatic_pressure": {"volume_change_%": [-1.5, 0.0, 1.5], "pressure_GPa": [3.09, 0.0, -2.93], "band_gap_eV": [3.703, 3.708, 3.711], "charge_+3": {"change_in_formation_energy_meV": [176, 0, -233], "the_same_at_the_conduction_band_meV": [162, 0, -224], "mean_distance_from_H_to_its_1_nearest_O_Å": [0.972, 0.971, 0.971], "mean_distance_from_an_empty_site_of_O_to_its_neighbours_Å": [2.177, 2.199, 2.206]}}, "biaxial_strain_on_(0 0 1)": {"strain_%": [-2.0, -1.0, 0.0, 1.0, 2.0], "stress_GPa": [-6.25, -3.12, 0.0, 3.17, 6.36], "volume_change_per_unit_strain": 0.6, "band_gap_eV": [3.934, 3.819, 3.708, 3.61, 3.522], "rise_of_the_valence_top_beyond_its_mean_slope_meV": [-16, -7, 0, -5, -17], "charge_+3": {"change_in_formation_energy_meV": [-33, 18, 0, -120, -304], "the_same_at_the_conduction_band_meV": [645, 352, 0, -413, -861], "mean_distance_from_H_to_its_1_nearest_O_Å": [0.979, 0.974, 0.971, 0.97, 0.969], "mean_distance_from_an_empty_site_of_O_to_its_neighbours_Å": [2.15, 2.171, 2.199, 2.219, 2.239]}}, "uniaxial_stress_along_[1 0 0]_unless_another_is_named": {"strain_%": [-1.0, 0.0, 1.0], "stress_GPa": [-2.52, 0.0, 2.47], "volume_change_per_unit_strain": 0.24, "band_gap_eV": [3.755, 3.708, 3.671], "rise_of_the_valence_top_beyond_its_mean_slope_meV": [-5, 0, -3], "charge_+3": {"direction": ["[1 0 0]", null, "[0 1 0]"], "change_in_formation_energy_meV": [-53, 0, -118], "the_same_at_the_conduction_band_meV": [88, 0, -229], "mean_distance_from_H_to_its_1_nearest_O_Å": [0.973, 0.971, 0.97], "mean_distance_from_an_empty_site_of_O_to_its_neighbours_Å": [2.174, 2.199, 2.215]}}}, "run_times": ["HSE06 relaxation and search for lower states of the perfect supercell, in the DFT code (162 atoms): 39 s on one H200.", "HSE06 relaxation and search for lower states, in the DFT code (162 atoms): 42 s on one H200.", "HSE06 relaxations and searches for lower states under strain of the perfect supercell, in the DFT code, 3 runs (162 atoms): 61 to 113 s each on one H200.", "HSE06 relaxations and searches for lower states under strain of the perfect supercell, in the DFT code (162 atoms): 71 s on one H100.", "HSE06 relaxations and searches for lower states under strain, in the DFT code (162 atoms): 249 s on one H200.", "DD-r²SCAN relaxation and search for lower states of the perfect supercell, in the DFT code (162 atoms): 51 s on one H200.", "DD-r²SCAN relaxation and search for lower states, in the DFT code (162 atoms): 53 s on one H200.", "r²SCAN relaxation and search for lower states of the perfect supercell, in the DFT code (162 atoms): 199 s on 8 vCPUs (AMD EPYC).", "r²SCAN relaxation and search for lower states, in the DFT code (162 atoms): 274 s on 8 vCPUs (AMD EPYC).", "HSEsol relaxation and search for lower states of the perfect supercell, in the DFT code (162 atoms): 54 s on one H200.", "HSEsol relaxation and search for lower states, in the DFT code (162 atoms): 54 s on one H200."]}